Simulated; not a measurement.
{"title": "Diffusion of Br through TiN, as an interstitial", "series": ["Br in conducting nitrides, between the sites", "Light impurities in TiN, between the sites"], "method": "Plane-wave PAW DFT in VASP 6.6.1, in a neutral periodic cell of the ideal crystal, of fixed size, with no spin–orbit coupling. The supercells have no spin, though PBEsol tested the guest's main structures for a moment. The learned potentials PET-OMat-S 1.0 and PET-MAD-S 1.6 proposed structures and shaped the optimiser's steps, and give none of the values. r²SCAN relaxed them with quicker settings: a coarse 2×2×2 k-mesh, a smearing of 0.2 eV, a cutoff of 400 eV, and softer PAW datasets, some with fewer semicore shells. Those also gave the guest's force constants, by central differences with the host held still. Its final energies are single points at 500 eV, with the recommended or harder datasets, on a 5×5×5 mesh in the coarse mesh's density (Harris's energy), extrapolated from a smearing of 0.1 eV to none. For those each structure was given any symmetry that it had within 0.1 Å, and stretched to those datasets' lattice, which was relaxed at 800 eV. r²SCAN+rVV10, PBEsol and RPBE gave single points at those structures on the coarse mesh, stretched to each one's own lattice (for r²SCAN+rVV10 only to first order, by the pressure), and take r²SCAN's correction for the mesh and its force constants. Each relaxed its own gases and elements.", "search": "Between them the potentials found 25 forms and tried 194 paths. r²SCAN's runs on those that could matter numbered 42 for single points, 3 for relaxations and 10 for searches for saddles. Each new saddle that converged was followed down to its ends. Twenty random cases were searched again, harder and from another seed but with the same potentials. They gave no path that was over 0.02 eV (1%) lower. The guest may push out a host atom that stays near, but the crystal has no other defect. In a real film, grain boundaries are often much faster than the lattice.", "definitions": "A migration barrier is the highest saddle of the lowest path found on which the guest can travel without end in those directions, over its lowest form. Directions are on the conventional cell's three axes. The diffusivity is a lone interstitial's, from harmonic transition-state theory for each hop found, summed over the crystal's network of them. It counts only the guest's own vibrations, and leaves out the host's, tunnelling, recrossing, expansion, melting and changes of phase. The theory fails where a barrier is under a few kT, and an error of 0.1 eV is 0.75 decades at 400 °C. The activation energy and D₀ are those of the tangent to ln D against 1/kT. The permeability is the interstitials' steady flux times a film's thickness, with 1 bar of each named gas on one side and no guest on the other. It assumes a dilute solution, surfaces in equilibrium with the gases, and that no compound of the guest forms, so under a reactive gas it's only a coefficient, to be scaled down to the guest's real activity. A relaxation volume is the defect's swelling of the crystal at a fixed shape: the rise in the cell's pressure times its volume, over the bulk modulus for an even scaling of the perfect crystal. A free crystal's can differ much where the crystal is anisotropic or its atoms shift under pressure, and a small one even in sign. The strain energy is roughly what the even swelling would release, and hasn't been taken off.", "known_errors": "We found no sound measurement for this sort of guest and host, so these values are unchecked. In tests, a still finer mesh moved barriers by up to 0.04 eV (3%) in eight cases, harder datasets at 600 eV by up to 0.01 eV (1%) in six, and a self-consistent density by as much in five. The fine mesh's own correction can be 0.2 eV (about 10%), so the path that the coarse one chose may not be quite the lowest. The cell's size wasn't tested. Relaxation volumes come from the coarse mesh, and were up to 12% off for five interstitials, and probably about 20% for copper's vacancy, though one doubtful test gave 50%. A hop that seemed to lie well under the highest had only one single point, which can miss its top.", "doubts": ["Some of these results are doubtful; see the notes after them."], "host": {"name": "TiN", "structure": "rock salt", "space_group": "Fm-3m (225)", "r²SCAN lattice constants, Å": [4.239, 4.239, 4.239], "r²SCAN bulk modulus, under a uniform stretch with no relaxation, GPa": 293, "supercell": "128 sites, about 12 Å or more from their images", "formation energy, eV per atom": {"r²SCAN": -1.93, "r²SCAN+rVV10": -2.02, "PBEsol": -1.93, "RPBE": -1.51}, "r²SCAN mean Bader charges, e": {"Ti": 1.81, "N": -1.81}}, "traps": "In r²SCAN, the N vacancy binds this guest by 6.91 eV. In r²SCAN, the Ti vacancy binds this guest by 3.26 eV. With vacancies in equilibrium, r²SCAN has at most about 10^-27 of the guests as interstitials at 400 °C. So a measured diffusivity would be that much lower, unless the guest moves faster with vacancies, which wasn't calculated. Such traps lower the effective diffusivity, but not the steady permeation by interstitials.", "values": {"migration barrier in all three dimensions, eV": {"static": {"r²SCAN": 3.71, "r²SCAN+rVV10": 3.79, "PBEsol": 3.82, "RPBE": 3.36}, "with zero-point energies": {"r²SCAN": 3.7, "r²SCAN+rVV10": 3.78, "PBEsol": 3.81, "RPBE": 3.36}}, "agreement": "r²SCAN, r²SCAN+rVV10, PBEsol and RPBE put the lowest static barrier from 3.36 to 3.82 eV, a spread of 12% of r²SCAN's value.", "diffusivity": {"log₁₀ D, with D in m²/s": {"100 °C": {"r²SCAN": -58.0, "r²SCAN+rVV10": -58.9, "PBEsol": -59.3, "RPBE": -53.5}, "400 °C": {"r²SCAN": -35.7, "r²SCAN+rVV10": -36.2, "PBEsol": -36.4, "RPBE": -33.3}, "800 °C": {"r²SCAN": -25.4, "r²SCAN+rVV10": -25.7, "PBEsol": -25.9, "RPBE": -23.9}}, "activation energy at 400 °C, eV": {"r²SCAN": 3.69, "r²SCAN+rVV10": 3.76, "PBEsol": 3.8, "RPBE": 3.36}, "log₁₀ D₀ at 400 °C, with D₀ in m²/s": {"r²SCAN": -8.1, "r²SCAN+rVV10": -8.1, "PBEsol": -8.0, "RPBE": -8.1}}, "log₁₀ of the permeability, in atoms m⁻¹ s⁻¹": {"under Br₂": {"100 °C": {"r²SCAN": -179.7, "r²SCAN+rVV10": -180.1, "PBEsol": -176.1, "RPBE": -169.6}, "400 °C": {"r²SCAN": -92.1, "r²SCAN+rVV10": -92.3, "PBEsol": -90.1, "RPBE": -86.5}, "800 °C": {"r²SCAN": -51.4, "r²SCAN+rVV10": -51.5, "PBEsol": -50.1, "RPBE": -47.8}}, "under HBr and H₂": {"100 °C": {"r²SCAN": -187.4, "r²SCAN+rVV10": -187.7, "PBEsol": -183.7, "RPBE": -176.5}, "400 °C": {"r²SCAN": -96.5, "r²SCAN+rVV10": -96.7, "PBEsol": -94.4, "RPBE": -90.5}, "800 °C": {"r²SCAN": -54.3, "r²SCAN+rVV10": -54.4, "PBEsol": -53.0, "RPBE": -50.5}}}}, "the lowest form, in r²SCAN": {"form": "The guest is on a site of N, 0.15 Å from its centre. Site with no atom of its own within 0.7 Å: N (2.9 Å from the guest). An atom of N (2.9 Å from the guest) lies off the sites, or shares one. An atom of N (2.9 Å from the guest) lies off the sites, or shares one.", "guest's nearest atoms' distances, Å": {"Ti": [2.41, 2.41, 2.42, 2.42, 2.48, 2.48], "N": [2.9, 2.9, 2.96, 2.96, 2.96, 2.96, 3.08, 3.08, 3.08, 3.08, 3.1, 3.1]}, "guest's Bader charge, e": -0.76, "guest's Bader volume, Å³": 17.2, "quanta of the guest's vibrations, meV": [29, 33, 34], "relaxation volume, Å³": 27.7, "strain energy of the fixed cell, eV": 0.58, "atoms around the guest (x y z from it, Å)": "Ti 0.10 -2.40 0.10; Ti 0.10 2.40 0.10; Ti -2.39 0.00 0.39; Ti 0.39 0.00 -2.39; Ti 0.13 0.00 2.48; Ti 2.48 0.00 0.13; N -1.53 0.00 -2.46; N -2.46 0.00 -1.53; N -2.04 2.14 0.15; N 0.15 -2.14 -2.04; N 0.15 2.14 -2.04; N -2.04 -2.14 0.15; N 2.23 -2.12 0.10; N 0.10 2.12 2.23; N 2.23 2.12 0.10; N 0.10 -2.12 2.23; N 2.35 0.00 -2.02; N -2.02 0.00 2.35; N 2.22 0.00 2.22"}, "the highest saddle for travel in all three dimensions, in r²SCAN": {"on a hop in which": "the guest moves 2.49 Å, an atom of N moves 1.96 Å and an atom of N moves 1.96 Å", "form": "The guest lies 1.66 Å from the nearest site, which is one of N.", "guest's nearest atoms' distances, Å": {"N": [2.19, 2.28, 2.28, 2.28], "Ti": [2.24, 2.24, 2.24, 2.29]}, "guest's Bader charge, e": -0.35, "guest's Bader volume, Å³": 14.0, "quanta of the guest's vibrations across the path, meV": [41, 41], "relaxation volume, Å³": 33.2, "strain energy of the fixed cell, eV": 0.83, "atoms around the guest (x y z from it, Å)": "N -1.26 1.26 1.26; Ti -1.20 -1.47 1.20; Ti 1.47 1.20 1.20; Ti -1.20 1.20 -1.47; N 1.39 -1.39 1.15; N -1.15 -1.39 -1.39; N 1.39 1.15 -1.39; Ti 1.32 -1.32 -1.32; Ti -0.99 0.99 3.15; Ti -3.15 0.99 0.99; Ti -0.99 3.15 0.99; N 1.17 0.97 3.14; N -3.14 0.97 -1.17; N -0.97 3.14 -1.17; N 1.17 3.14 0.97; N -0.97 -1.17 3.14; N -3.14 -1.17 0.97"}, "path": {"about": "These hops can be repeated without end, with any steps between forms that differ by under 0.35 Å, which are taken to have no barrier and aren't listed. Energies here are r²SCAN's with the quicker settings, which can be 0.1 eV or more off, over form A, which is the lowest. A form with no energy wasn't fully relaxed in DFT, and its shape may be a learned potential's.", "forms": {"A": {"energy, eV": 0.0, "form": "The guest is on a site of N, 0.15 Å from its centre. Site with no atom of its own within 0.7 Å: N (2.9 Å from the guest). An atom of N (2.9 Å from the guest) lies off the sites, or shares one. An atom of N (2.9 Å from the guest) lies off the sites, or shares one.", "guest's nearest atoms' distances, Å": {"Ti": [2.41, 2.41, 2.42, 2.42, 2.48, 2.48], "N": [2.9, 2.9, 2.96, 2.96, 2.96, 2.96, 3.08, 3.08, 3.08, 3.08, 3.1, 3.1]}}, "B": {"energy, eV": 0.2, "form": "The guest is on a site of N, 0.1 Å from its centre. Site with no atom of its own within 0.7 Å: N (3.1 Å from the guest). An atom of N (2.4 Å from the guest) lies off the sites, or shares one. An atom of N (3.7 Å from the guest) lies off the sites, or shares one.", "guest's nearest atoms' distances, Å": {"N": [2.37, 2.93, 2.97, 2.97, 2.97, 2.97, 3.05, 3.05, 3.07, 3.07, 3.07, 3.07], "Ti": [2.37, 2.37, 2.41, 2.41, 2.48, 2.48]}}, "C": {"energy, eV": null, "form": "The guest is on a site of N, 0.31 Å from its centre. An atom of N (2.3 Å from the guest) lies off the sites, or shares one.", "guest's nearest atoms' distances, Å": {"N": [2.3, 2.78, 2.78, 2.78], "Ti": [2.32, 2.32, 2.32, 2.51, 2.52, 2.52]}}}, "hops": [{"from": "A", "to": "B", "top, eV": null, "note": "No saddle was shown to join these forms. The path is a learned potential's or a straight one, which DFT checked only by single points."}, {"from": "B", "to": "C", "top, eV": null, "note": "No saddle was shown to join these forms. The path is a learned potential's or a straight one, which DFT checked only by single points."}, {"from": "C", "to": "C", "in which": "the guest moves 2.49 Å, an atom of N moves 1.96 Å and an atom of N moves 1.96 Å", "top, eV": 3.77}, {"from": "C", "to": "B", "top, eV": null, "note": "No saddle was shown to join these forms. The path is a learned potential's or a straight one, which DFT checked only by single points."}, {"from": "B", "to": "A", "top, eV": null, "note": "No saddle was shown to join these forms. The path is a learned potential's or a straight one, which DFT checked only by single points."}]}, "notes_on_the_results": {"doubts": ["The fixed cell holds 0.58 eV of strain with the lowest interstitial, and in a larger one its energy would probably be lower by half of that or more.", "The fixed cell holds 0.83 eV of strain with the highest saddle, and in a larger one its energy would probably be lower by half of that or more.", "So high a barrier has many rival paths, and may be too high."]}, "run_times": ["a perfect crystal, relaxed in r²SCAN in VASP, 3 runs (2 atoms): 111 to 251 s each on 32 vCPUs (AMD EPYC).", "a perfect crystal, relaxed in PBEsol in VASP, 2 runs (2 atoms): 52 to 151 s each on 32 vCPUs (AMD EPYC).", "a perfect crystal, relaxed in RPBE in VASP, 2 runs (2 atoms): 71 to 138 s each on 32 vCPUs (AMD EPYC).", "a perfect crystal, relaxed in r²SCAN+rVV10 in VASP, 2 runs (2 atoms): 106 to 262 s each on 32 vCPUs (AMD EPYC).", "a reference gas, relaxed in r²SCAN in VASP, with its vibrations, 4 runs (2 atoms): 171 to 351 s each on 16 vCPUs (AMD EPYC).", "a reference gas, relaxed in PBEsol in VASP, with its vibrations, 4 runs (2 atoms): 78 to 195 s each on 16 vCPUs (AMD EPYC).", "a reference gas, relaxed in RPBE in VASP, with its vibrations, 4 runs (2 atoms): 80 to 185 s each on 16 vCPUs (AMD EPYC).", "a reference gas, relaxed in r²SCAN+rVV10 in VASP, with its vibrations, 4 runs (2 atoms): 389 to 1,448 s each on 16 vCPUs (AMD EPYC).", "single points in r²SCAN and r²SCAN+rVV10 in VASP, with Bader charges by critic2, and r²SCAN's levels on the fine mesh, 4 runs (128 to 129 atoms): 3,223 to 8,761 s each on 32 vCPUs (AMD EPYC, Intel Xeon).", "a PBEsol single point in VASP, on the coarse mesh, 4 runs (128 to 129 atoms): 709 to 1,316 s each on 16 vCPUs (AMD EPYC, Intel Xeon).", "a RPBE single point in VASP, on the coarse mesh, 4 runs (128 to 129 atoms): 886 to 1,237 s each on 16 vCPUs (AMD EPYC, Intel Xeon).", "a search for forms and paths with the learned potential PET-OMat-S 1.0, which only proposes structures (129 atoms): 9,504 s on 8 vCPUs (AMD EPYC).", "a search for forms and paths with the learned potential PET-MAD-S 1.6, which only proposes structures (129 atoms): 3,728 s on 8 vCPUs (AMD EPYC).", "the choice of the next runs, with any further paths from the learned potential PET-OMat-S 1.0, 14 runs: 3 to 873 s each on 4 vCPUs (AMD EPYC, Intel Xeon).", "a r²SCAN single point in VASP, to screen a proposed structure, 42 runs (129 atoms): 627 to 1,727 s each on 16 vCPUs (AMD EPYC, Intel Xeon).", "a r²SCAN relaxation in VASP, with the guest's force constants, 3 runs (129 atoms): 1,584 to 9,037 s each on 32 vCPUs (AMD EPYC).", "a r²SCAN search for a saddle in VASP, with the guest's force constants and a descent to its ends, 5 runs (129 atoms): 4,364 to 8,206 s each on 32 vCPUs (AMD EPYC, Intel Xeon).", "a r²SCAN search for a saddle in VASP, from an elastic band, with the guest's force constants and a descent to its ends, 5 runs (129 atoms): 19,244 to 42,337 s each on 32 vCPUs (AMD EPYC, Intel Xeon).", "PBEsol single points in VASP, with and without spin, 2 runs (129 atoms): 2,251 to 2,866 s each on 16 vCPUs (AMD EPYC, Intel Xeon)."]}